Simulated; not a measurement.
{"formula": "Na9CeSi4S12", "space_group": "C2", "property": "effective masses", "method": {"name": "r²SCAN without spin–orbit coupling or phonons, as the bare bands' conductivity masses, averaged over each edge's carriers at 300 K", "program": "The DFT code and BoltzTraP2 26.3.1"}, "notes": ["A carrier's mass is the harmonic mean over directions.", "The distance to the next band is the least at one k-point, among the states within 0.1 eV of the edge.", "The masses are averaged over magnetic domains.", "The moments are held in their order, which a real crystal may have lost at 300 K. Another order, even of nearly the same energy, can halve or double a heavy mass.", "Values are capped at 50 mₑ. A heavier mass is only rough, and the interpolation's noise can make it far too light.", "The calculated cell is nearly 4 copies of a smaller one. That folds the bands, so the next band can be the same one, brought from another wavevector.", "The remaining notes are on the crystal's structure and ground state.", "r²SCAN leaves the 4f electron of trivalent Ce at the Fermi level, which can make an insulator a metal. A partly filled 4f shell has several states in r²SCAN, and a calculation can end in one that is up to 0.1 eV per atom above the lowest.", "r²SCAN can choose the wrong magnetic order, or give one to a crystal that really has none."], "caution": "Some of these results are doubtful; see the notes after them.", "structure": {"cell": {"a": 14.721, "b": 11.597, "c": 6.732, "beta": 98.71}, "sites": [["Na", "2a", 0, 0, 0], ["Na", "2a", 0, 0.3159, 0], ["Na", "2b", 0, 0.8455, 0.5], ["Na", "4c", 0.2439, 0.1672, 0.2341], ["Na", "4c", 0.2461, 0.9865, 0.7511], ["Na", "4c", 0.2483, 0.8417, 0.251], ["Ce", "2b", 0, 0.5003, 0.5], ["Si", "4c", 0.0791, 0.6679, 0.0236], ["Si", "4c", 0.0797, 0.1615, 0.5316], ["S", "4c", 0.12, 0.3207, 0.3933], ["S", "4c", 0.1199, 0.5121, 0.8835], ["S", "4c", 0.1219, 0.66, 0.3438], ["S", "4c", 0.1263, 0.0152, 0.3864], ["S", "4c", 0.1257, 0.8169, 0.8912], ["S", "4c", 0.1261, 0.1648, 0.8443]], "relaxed_in": "r²SCAN", "starting_structure": "a guess, made by putting other elements into another crystal's structure, and relaxing or resizing it with learned potentials"}, "values": {"electron_mass_mₑ": "over 50", "electron_masses_by_direction_mₑ": {"at 7° from the normal to the bc plane": "over 50", "along b": "over 50", "at 7° from c": "over 50"}, "electron_density_of_states_mass_mₑ": 28, "effective_density_of_conduction_states_at_300_K_per_cm3": 3.8e+21, "distance_to_the_next_conduction_band_of_its_spin_eV": 0.0, "hole_mass_mₑ": "over 50", "hole_density_of_states_mass_mₑ": 17, "effective_density_of_valence_states_at_300_K_per_cm3": 1.7e+21, "distance_to_the_next_valence_band_of_its_spin_eV": 0.9}, "ground_state": {"method": "r²SCAN", "program": "dft", "energy_above_hull_meV_per_atom": 0, "magnetic_order": "antiferromagnetic", "kind_of_order_is_decided_in_this_method": false}, "notes_on_the_results": {"notes": ["Electrons: 1200 mₑ at 7° from the normal to the bc plane, 1500 along b and 2200 at 7° from c, with a harmonic mean of 1600. Their density-of-states mass, with all bands and valleys, is 28.4 mₑ. At the edge's own wavevector, the next band of its spin lies 0.01 eV higher. Among the states within 0.1 eV of the edge, that vertical distance falls to zero.", "Holes: over 100000 mₑ in all directions. Their density-of-states mass, with all bands and valleys, is 16.8 mₑ. At the edge's own wavevector, the next band of its spin lies 1.05 eV lower. Among the states within 0.1 eV of the edge, that vertical distance falls to about 0.90 eV.", "The gap of these bands, 1.16 eV, is well under HSE06's, 3.50, so their edges may be other states than the real ones, or have other shapes.", "The conduction band may be cerium's 4f, which r²SCAN misplaces.", "A check of the slopes at some points suggests that the interpolation makes the electrons about 11% too heavy.", "The remaining notes are on the crystal's structure and ground state.", "The magnetic order is undecided, since the states that were compared may fill their orbitals differently.", "Beside the open 4f shell of trivalent Ce, the gap in r²SCAN usually opens at the 4f levels, and one of this size was typically a third of HSE06's in our tests."], "on_the_method": {"known_error": "We have no test on magnets or on bands as narrow as its electrons' and holes', whose masses depend strongly on the functional, and whose real carriers often hop as small polarons."}}, "run_times": {"this_property": ["r²SCAN single point with band energies, 5 runs (52 atoms, 45 k-points, spin-polarised): from 2.1 min (bands at 1 k-point) to 18 min (bands at 320 k-points) on 16 vCPUs, summing to 50 min.", "BoltzTraP2, band interpolation and Boltzmann transport (52 atoms, 8 bands, 26 irreducible k-points): 3 s on 4 vCPUs (AMD EPYC).", "Together these used 13 vCPU-hours."]}}